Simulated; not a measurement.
{"material": "F-43m InSb(110) on C2/m Sc₂Si₂O₇(010)", "family": "junctions of semiconductors and insulators", "design": {"substrate": "Sc2Si2O7", "film": "InSb", "fit": 1}, "method": "One abrupt interface between two stoichiometric slabs in vacuum, at 0 K, with the film strained to the substrate. Indices are on the axes of each space group's standard setting. Each crystal was relaxed beforehand in r²SCAN+rVV10 in VASP. The learned potential PET-MAD ranked its faces and endings, and with D3 chose the arrangement, and but for magnetic metals and some other magnets set the film's thinning and inner displacements and each slab's far face, which DFT holds as they are. r²SCAN+rVV10 in our DFT code (PAW, 480 eV, dipole correction) relaxed up to 6 Å on each side of the interface, and the same atoms of each slab alone, for up to three pairs of endings. The values are those of the pair with the highest work of separation less the cost of its two cuts, which is the potential's less what the bare slabs gain in DFT. Band edges are those of the unstrained bulk crystals in HSE06, plus any spin–orbit shift from r²SCAN in VASP, lined up by the atoms' potentials in each slab's middle, and followed to the interface along any field there.", "check_against_measurements": {"summary": "The valence offsets were compared with published measurements on 103 pairs, whatever face was measured, and the conduction offsets on 40, many of them derived from measured gaps. They were 0.91 and 0.93 eV off (root mean square). Half of the valence offsets were within 0.38 eV, but 19 missed by over 1 eV, and the worst by 3.9 eV. Sorted afterwards, those with a face that is said to be made neutral by a partly filled plane, or with a warning of a field, did no better than predicting no change, and those with a gap of over 6 eV were about 1.2 eV off. The work and the dipole are unchecked. About a fifth of the library was added after this comparison: most of its magnets, ordered alloys and semimetals, every crystal of over 24 atoms, and those with Pr, Nd or a noble gas.", "properties": {"valence offset": {"bar": "missed, with a mean error in a change of 0.92 eV, against a bar of 0.35 and 1.76 for predicting no change", "least_change_taken_as_resolved": "0.95 eV"}, "conduction offset": {"bar": "missed, with a mean error in a change of 0.70 eV, against a bar of 0.35 and 1.42 for predicting no change", "least_change_taken_as_resolved": "0.95 eV"}}}, "known_limit": "Our DFT code often warns that a k-mesh, which is shifted off Γ, lacks the crystal's symmetry. For 107 bulk crystals with that warning, the HSE06 gaps were within 0.1 eV of VASP's. Its effect on the slabs is untested.", "warnings": ["Nothing tests how far the two crystals would react in time, or whether this interface could be grown. Other faces, endings or oxygen contents can give very different values."], "caution": "Some of these results are doubtful; see the notes after them.", "substrate": {"formula": "Sc2Si2O7", "space_group": "C2/m", "lattice_lengths_A": [6.513, 8.496, 4.681], "face": "(010)", "cells_in_the_ending": 1, "outer_planes_before_relaxing": "ScO₂, Si₂O₃ at 1.6 Å, ScO₂ at 3.1 Å", "on_the_relaxed_bare_face": "each element's outermost atom lies at a depth of 0.0 Å for O, 0.1 Å for Sc and 1.3 Å for Si", "hse06_gap_eV": 6.39, "r2scan_rvv10_gap_without_spin_orbit_coupling_eV": 4.94, "spin_orbit_coupling_included": false, "bare_ionisation_energy_eV": 7.29, "bare_electron_affinity_eV": 0.9}, "film": {"formula": "InSb", "space_group": "F-43m", "lattice_lengths_A": [6.528, 6.528, 6.528], "face": "(110)", "cells_in_the_ending": 1, "outer_planes_before_relaxing": "InSb, InSb at 2.3 Å", "on_the_relaxed_bare_face": "each element's outermost atom lies at a depth of 0.0 Å for Sb and 0.8 Å for In", "note": "The lattice lengths are the unstrained crystal's, and the bare levels the strained film's.", "hse06_gap_eV": 0.09, "r2scan_rvv10_gap_without_spin_orbit_coupling_eV": 0.09, "spin_orbit_coupling_included": true, "bare_ionisation_energy_eV": 4.57, "bare_electron_affinity_eV": 4.48}, "fit": "3 cells of InSb(110) on 3 of Sc₂Si₂O₇(010), with [1-10] along [001], in 89.2 Å² and 225 atoms; the film is strained by +1.6% and −2.9% in the plane and +0.9% along its normal", "values": {"valence_offset_eV": 3.84, "conduction_offset_eV": -2.46, "work_of_separation_J_per_m2": 0.45, "shortest_distance_across_A": 2.29, "interface_dipole_eV": 1.12, "alignment": "straddling (type I), with the lower conduction edge in InSb and the higher valence edge in InSb"}, "standard_errors": {}, "definitions": {"valence_offset_eV": "The film's valence edge less the substrate's.", "conduction_offset_eV": "The film's conduction edge less the substrate's.", "work_of_separation_J_per_m2": "The energy to part the interface into two relaxed slabs, with the film still strained.", "shortest_distance_across_A": "The shortest distance between an atom of the substrate and one of the film.", "interface_dipole_eV": "How far joining raises the film's levels against the substrate's, from where a common vacuum level puts them."}, "search": ["the learned potential PET-MAD, with D3's dispersion, relaxed 32 placings, and has a work of separation of 0.43 J/m² for this one", "Sc₂Si₂O₇ ends, before relaxing and in one cell of its face, in ScO₂, Si₂O₃ at 1.6 Å, ScO₂ at 3.1 Å", "InSb ends, before relaxing and in one cell of its face, in InSb, InSb at 2.3 Å"], "other_endings": [], "bonding": "shortest distance across 2.29 Å (In–O, the film's atom first); contacts within 1.17 times their covalent radii and 0.7 Å of both atoms' shortest: In–O 3.4 per nm² at 2.29–2.43 Å, Sb–Sc 3.4 per nm² at 2.94–3.19 Å", "structure": {"cell_A": [[4.681, 0.0, 0.0], [0.382, 19.059, 0.0], [0.0, 0.0, 57.6]], "symbols": "Sc O O Si Si O O O O O Sc Sc O O Si Si O O O O O Sc Sc O O Si Si O O O O O Sc Sc O O Si Si O O O O O Sc Sc O O Si Si O O O O O Sc Sc O O Si Si O O O O O Sc Sc O O Si Si O O O O O Sc Sc O O Si Si O O O O O Sc Sc O O Si Si O O O O O Sc Sc O O Si Si O O O O O Sc Sc O O Si Si O O O O O Sc Sc O O Si Si O O O O O Sc Sc O O Si Si O O O O O Sc Sc O O Si Si O O O O O Sc Sc O O Si Si O O O O O Sc In Sb In Sb In Sb In Sb In Sb In Sb In Sb In Sb In Sb In Sb In Sb In Sb In Sb In Sb In Sb In Sb In Sb In Sb In Sb In Sb In Sb In Sb In Sb In Sb In Sb In Sb In Sb In Sb In Sb In Sb", "substrate_atoms": 165, "positions_from_the_learned_potential_A": [[3.96, 3.18, 7.27], [0.71, 1.76, 7.19], [2.53, 4.6, 7.19], [1.69, 4.95, 8.52], [1.56, 1.4, 8.52], [2.72, 19.06, 8.38], [0.4, 3.93, 8.72], [2.84, 2.42, 8.72], [2.59, 4.91, 9.89], [0.65, 1.44, 9.89], [3.96, 3.18, 10.3], [4.68, 0.0, 11.23], [4.61, 4.68, 11.55], [3.31, 1.67, 11.54], [2.37, 1.75, 12.87], [0.87, 4.6, 12.87], [1.62, 3.18, 12.87], [1.16, 0.67, 12.87], [2.09, 5.68, 12.87], [3.3, 1.67, 14.21], [4.63, 4.68, 14.21], [0.0, -0.0, 14.49], [3.96, 3.18, 15.5], [0.66, 1.5, 15.78], [2.59, 4.85, 15.78], [1.66, 4.93, 17.12], [1.59, 1.42, 17.12], [2.34, -0.0, 17.12], [0.44, 3.85, 17.12], [2.81, 2.5, 17.12], [2.59, 4.85, 18.46], [0.66, 1.5, 18.46], [3.96, 3.18, 18.74], [0.0, -0.0, 19.75], [4.63, 4.68, 20.03], [3.3, 1.67, 20.03], [2.37, 1.75, 21.37], [0.87, 4.6, 21.37], [1.62, 3.18, 21.37], [1.16, 0.67, 21.37], [2.09, 5.68, 21.37], [3.3, 1.69, 22.72], [4.62, 4.65, 22.72], [0.01, 0.01, 22.98], [3.94, 3.16, 24.0], [0.63, 1.47, 24.39], [2.55, 4.85, 24.22], [1.72, 4.97, 25.62], [1.53, 1.42, 25.76], [2.34, 0.03, 25.79], [0.51, 3.86, 25.6], [2.8, 2.49, 25.71], [2.81, 4.91, 26.82], [0.56, 1.57, 27.1], [4.04, 3.35, 27.13], [2.53, 9.53, 7.27], [3.96, 8.11, 7.19], [1.1, 10.95, 7.19], [0.26, 11.31, 8.52], [4.81, 7.75, 8.52], [0.91, 6.35, 8.38], [3.65, 10.28, 8.72], [1.41, 8.78, 8.72], [1.16, 11.27, 9.89], [3.9, 7.79, 9.89], [2.53, 9.53, 10.3], [3.25, 6.35, 11.23], [3.18, 11.03, 11.55], [1.88, 8.03, 11.54], [0.94, 8.11, 12.87], [4.12, 10.95, 12.87], [4.87, 9.53, 12.87], [4.4, 7.03, 12.87], [0.66, 12.03, 12.87], [1.87, 8.03, 14.21], [3.19, 11.03, 14.21], [3.25, 6.35, 14.49], [2.53, 9.53, 15.5], [3.91, 7.85, 15.78], [1.15, 11.2, 15.78], [4.91, 11.28, 17.12], [0.16, 7.78, 17.12], [0.91, 6.35, 17.12], [3.69, 10.2, 17.12], [1.38, 8.86, 17.12], [1.15, 11.2, 18.46], [3.91, 7.85, 18.46], [2.53, 9.53, 18.74], [3.25, 6.35, 19.75], [3.19, 11.03, 20.03], [1.87, 8.03, 20.03], [0.94, 8.11, 21.37], [4.12, 10.95, 21.37], [4.87, 9.53, 21.37], [4.4, 7.03, 21.37], [0.66, 12.03, 21.37], [1.85, 8.01, 22.71], [3.17, 11.01, 22.7], [3.26, 6.34, 22.98], [2.44, 9.52, 23.95], [3.79, 7.77, 24.41], [1.1, 11.2, 24.26], [4.85, 11.31, 25.6], [4.73, 7.72, 25.74], [0.84, 6.32, 25.77], [3.58, 10.24, 25.53], [1.31, 8.77, 25.6], [1.0, 11.04, 26.95], [3.87, 7.96, 27.14], [2.43, 9.67, 27.02], [1.1, 15.88, 7.27], [2.53, 14.46, 7.19], [4.35, 17.3, 7.19], [3.51, 17.66, 8.52], [3.37, 14.11, 8.52], [4.16, 12.71, 8.38], [2.22, 16.64, 8.72], [4.66, 15.13, 8.72], [4.41, 17.62, 9.89], [2.47, 14.15, 9.89], [1.1, 15.88, 10.3], [1.81, 12.71, 11.23], [1.75, 17.39, 11.55], [0.45, 14.38, 11.54], [4.19, 14.46, 12.87], [2.69, 17.31, 12.87], [3.44, 15.88, 12.87], [2.97, 13.38, 12.87], [3.91, 18.39, 12.87], [0.44, 14.38, 14.21], [1.76, 17.38, 14.21], [1.81, 12.71, 14.49], [1.1, 15.88, 15.5], [2.48, 14.21, 15.78], [4.4, 17.56, 15.78], [3.47, 17.64, 17.12], [3.41, 14.13, 17.12], [4.16, 12.71, 17.12], [2.25, 16.56, 17.12], [4.62, 15.21, 17.12], [4.4, 17.56, 18.46], [2.48, 14.21, 18.46], [1.1, 15.88, 18.74], [1.81, 12.71, 19.75], [1.76, 17.38, 20.03], [0.44, 14.38, 20.03], [4.19, 14.46, 21.37], [2.69, 17.31, 21.37], [3.44, 15.88, 21.37], [2.97, 13.38, 21.37], [3.91, 18.39, 21.37], [0.44, 14.38, 22.7], [1.76, 17.39, 22.7], [1.82, 12.72, 22.99], [1.1, 15.88, 23.94], [2.47, 14.22, 24.29], [4.4, 17.62, 24.24], [3.55, 17.71, 25.62], [3.39, 14.17, 25.65], [4.11, 12.72, 25.63], [2.31, 16.64, 25.51], [4.67, 15.2, 25.58], [4.57, 17.57, 26.88], [2.53, 14.4, 27.0], [1.25, 15.93, 27.03], [1.86, 3.12, 49.6], [4.2, 1.79, 50.41], [4.28, 6.83, 47.88], [1.93, 5.24, 47.78], [1.87, 3.6, 45.48], [4.2, 2.01, 45.49], [4.28, 6.78, 43.16], [1.92, 5.19, 43.16], [1.87, 3.6, 40.83], [4.2, 2.01, 40.83], [4.28, 6.78, 38.5], [1.92, 5.19, 38.5], [1.87, 3.6, 36.17], [4.2, 2.01, 36.17], [4.28, 6.78, 33.84], [1.92, 5.19, 33.84], [1.7, 3.46, 31.6], [4.07, 1.86, 31.28], [3.58, 6.56, 28.88], [1.2, 4.94, 29.21], [2.11, 15.83, 49.6], [4.45, 14.49, 50.41], [4.16, 0.48, 47.88], [2.19, 17.94, 47.78], [2.13, 16.3, 45.48], [4.45, 14.72, 45.49], [4.15, 0.42, 43.16], [2.18, 17.9, 43.16], [2.13, 16.3, 40.83], [4.45, 14.72, 40.83], [4.15, 0.42, 38.5], [2.18, 17.9, 38.5], [2.13, 16.3, 36.17], [4.45, 14.72, 36.17], [4.15, 0.42, 33.84], [2.18, 17.9, 33.84], [2.24, 16.38, 31.54], [4.61, 14.79, 31.58], [4.51, 0.04, 28.64], [2.47, 17.66, 29.15], [1.99, 9.48, 49.6], [4.32, 8.14, 50.41], [4.41, 13.19, 47.88], [2.06, 11.59, 47.78], [2.0, 9.95, 45.48], [4.33, 8.37, 45.49], [4.4, 13.13, 43.16], [2.05, 11.54, 43.16], [2.0, 9.95, 40.83], [4.33, 8.37, 40.83], [4.4, 13.13, 38.5], [2.05, 11.54, 38.5], [2.0, 9.95, 36.17], [4.33, 8.37, 36.17], [4.4, 13.13, 33.84], [2.05, 11.54, 33.84], [1.99, 9.72, 31.71], [4.28, 8.16, 31.37], [0.42, 12.68, 29.83], [2.74, 11.26, 29.47]], "relaxed_positions_A": [[3.96, 3.18, 7.27], [0.71, 1.76, 7.19], [2.53, 4.6, 7.19], [1.69, 4.95, 8.52], [1.56, 1.4, 8.52], [2.72, 19.06, 8.38], [0.4, 3.93, 8.72], [2.84, 2.42, 8.72], [2.59, 4.91, 9.89], [0.65, 1.44, 9.89], [3.96, 3.18, 10.3], [4.68, 0.0, 11.23], [4.61, 4.68, 11.55], [3.31, 1.67, 11.54], [2.37, 1.75, 12.87], [0.87, 4.6, 12.87], [1.62, 3.18, 12.87], [1.16, 0.67, 12.87], [2.09, 5.68, 12.87], [3.3, 1.67, 14.21], [4.63, 4.68, 14.21], [0.0, 0.0, 14.49], [3.96, 3.18, 15.5], [0.66, 1.5, 15.78], [2.59, 4.85, 15.78], [1.66, 4.93, 17.12], [1.59, 1.42, 17.12], [2.34, 0.0, 17.12], [0.44, 3.85, 17.12], [2.81, 2.5, 17.12], [2.59, 4.85, 18.46], [0.66, 1.5, 18.46], [3.96, 3.18, 18.74], [0.0, 0.0, 19.75], [4.63, 4.68, 20.03], [3.3, 1.67, 20.03], [2.37, 1.75, 21.37], [0.87, 4.6, 21.37], [1.62, 3.18, 21.37], [1.16, 0.67, 21.37], [2.09, 5.68, 21.37], [3.31, 1.68, 22.71], [4.62, 4.66, 22.71], [0.01, 0.01, 22.99], [3.95, 3.16, 24.0], [0.64, 1.47, 24.37], [2.54, 4.84, 24.2], [1.73, 4.97, 25.61], [1.54, 1.42, 25.75], [2.34, 0.03, 25.79], [0.52, 3.85, 25.6], [2.81, 2.48, 25.7], [2.85, 4.9, 26.78], [0.57, 1.58, 27.08], [4.05, 3.35, 27.13], [2.53, 9.53, 7.27], [3.96, 8.11, 7.19], [1.1, 10.95, 7.19], [0.26, 11.31, 8.52], [4.81, 7.75, 8.52], [0.91, 6.35, 8.38], [3.65, 10.28, 8.72], [1.41, 8.78, 8.72], [1.16, 11.27, 9.89], [3.9, 7.79, 9.89], [2.53, 9.53, 10.3], [3.25, 6.35, 11.23], [3.18, 11.03, 11.55], [1.88, 8.03, 11.54], [0.94, 8.11, 12.87], [4.12, 10.95, 12.87], [4.87, 9.53, 12.87], [4.4, 7.03, 12.87], [0.66, 12.03, 12.87], [1.87, 8.03, 14.21], [3.19, 11.03, 14.21], [3.25, 6.35, 14.49], [2.53, 9.53, 15.5], [3.91, 7.85, 15.78], [1.15, 11.2, 15.78], [4.91, 11.28, 17.12], [0.16, 7.78, 17.12], [0.91, 6.35, 17.12], [3.69, 10.2, 17.12], [1.38, 8.86, 17.12], [1.15, 11.2, 18.46], [3.91, 7.85, 18.46], [2.53, 9.53, 18.74], [3.25, 6.35, 19.75], [3.19, 11.03, 20.03], [1.87, 8.03, 20.03], [0.94, 8.11, 21.37], [4.12, 10.95, 21.37], [4.87, 9.53, 21.37], [4.4, 7.03, 21.37], [0.66, 12.03, 21.37], [1.86, 8.0, 22.71], [3.17, 11.01, 22.7], [3.26, 6.34, 22.98], [2.44, 9.52, 23.95], [3.81, 7.78, 24.39], [1.09, 11.19, 24.25], [4.85, 11.3, 25.6], [4.74, 7.72, 25.73], [0.85, 6.31, 25.75], [3.58, 10.24, 25.53], [1.31, 8.77, 25.59], [1.01, 11.02, 26.93], [3.87, 7.96, 27.12], [2.44, 9.64, 27.04], [1.1, 15.88, 7.27], [2.53, 14.46, 7.19], [4.35, 17.3, 7.19], [3.51, 17.66, 8.52], [3.37, 14.11, 8.52], [4.16, 12.71, 8.38], [2.22, 16.64, 8.72], [4.66, 15.13, 8.72], [4.41, 17.62, 9.89], [2.47, 14.15, 9.89], [1.1, 15.88, 10.3], [1.81, 12.71, 11.23], [1.75, 17.39, 11.55], [0.45, 14.38, 11.54], [4.19, 14.46, 12.87], [2.69, 17.31, 12.87], [3.44, 15.88, 12.87], [2.97, 13.38, 12.87], [3.91, 18.39, 12.87], [0.44, 14.38, 14.21], [1.76, 17.38, 14.21], [1.81, 12.71, 14.49], [1.1, 15.88, 15.5], [2.48, 14.21, 15.78], [4.4, 17.56, 15.78], [3.47, 17.64, 17.12], [3.41, 14.13, 17.12], [4.16, 12.71, 17.12], [2.25, 16.56, 17.12], [4.62, 15.21, 17.12], [4.4, 17.56, 18.46], [2.48, 14.21, 18.46], [1.1, 15.88, 18.74], [1.81, 12.71, 19.75], [1.76, 17.38, 20.03], [0.44, 14.38, 20.03], [4.19, 14.46, 21.37], [2.69, 17.31, 21.37], [3.44, 15.88, 21.37], [2.97, 13.38, 21.37], [3.91, 18.39, 21.37], [0.44, 14.38, 22.7], [1.75, 17.39, 22.7], [1.82, 12.71, 23.0], [1.11, 15.89, 23.95], [2.47, 14.22, 24.29], [4.39, 17.61, 24.24], [3.54, 17.7, 25.63], [3.39, 14.16, 25.65], [4.11, 12.72, 25.63], [2.3, 16.63, 25.52], [4.67, 15.19, 25.57], [4.56, 17.55, 26.88], [2.53, 14.41, 27.0], [1.23, 15.92, 27.04], [1.83, 3.15, 49.61], [4.17, 1.82, 50.42], [4.25, 6.86, 47.89], [1.9, 5.27, 47.79], [1.84, 3.63, 45.5], [4.17, 2.04, 45.5], [4.25, 6.8, 43.17], [1.89, 5.22, 43.17], [1.84, 3.63, 40.84], [4.17, 2.04, 40.84], [4.25, 6.8, 38.51], [1.89, 5.22, 38.51], [1.84, 3.63, 36.18], [4.17, 2.04, 36.18], [4.25, 6.8, 33.85], [1.89, 5.22, 33.85], [1.66, 3.51, 31.61], [4.02, 1.89, 31.27], [3.55, 6.56, 28.9], [1.18, 4.94, 29.21], [2.08, 15.86, 49.61], [4.42, 14.52, 50.42], [4.13, 0.51, 47.89], [2.16, 17.97, 47.79], [2.1, 16.33, 45.5], [4.42, 14.75, 45.5], [4.12, 0.45, 43.17], [2.15, 17.93, 43.17], [2.1, 16.33, 40.84], [4.42, 14.75, 40.84], [4.12, 0.45, 38.51], [2.15, 17.93, 38.51], [2.1, 16.33, 36.18], [4.42, 14.75, 36.18], [4.12, 0.45, 33.85], [2.15, 17.93, 33.85], [2.23, 16.39, 31.56], [4.59, 14.82, 31.55], [4.49, 0.09, 28.69], [2.46, 17.68, 29.15], [1.96, 9.51, 49.61], [4.29, 8.17, 50.42], [4.38, 13.21, 47.89], [2.03, 11.62, 47.79], [1.97, 9.98, 45.5], [4.3, 8.4, 45.5], [4.37, 13.16, 43.17], [2.02, 11.57, 43.17], [1.97, 9.98, 40.84], [4.3, 8.4, 40.84], [4.37, 13.16, 38.51], [2.02, 11.57, 38.51], [1.97, 9.98, 36.18], [4.3, 8.4, 36.18], [4.37, 13.16, 33.85], [2.02, 11.57, 33.85], [1.96, 9.75, 31.72], [4.25, 8.19, 31.36], [0.34, 12.72, 29.77], [2.67, 11.3, 29.46]], "largest_force_eV_per_A": 0.058}, "notes_on_the_results": {"warnings": ["r²SCAN inverts InSb's bands, at least with spin–orbit coupling, so its shifts are those of its p and s levels at Γ, which were told apart once beforehand. Its edges are less sure for that."]}, "run_times": ["structure search with the learned potential PET-MAD and D3 (225 atoms): 618 s on 16 vCPUs (AMD EPYC).", "r²SCAN+rVV10 potentials and edges of a bulk crystal in our DFT code, 2 runs (2 to 11 atoms): 5 s each on 16 vCPUs (AMD EPYC).", "HSE06 band edges of a bulk crystal in our DFT code, 2 runs (2 to 11 atoms): 6 to 7 s each on 16 vCPUs (AMD EPYC).", "r²SCAN+rVV10 relaxation of a slab in our DFT code, 3 runs (60 to 225 atoms): 52 to 3,095 s each on 16 vCPUs (AMD EPYC).", "r²SCAN+rVV10 single point of a slab in our DFT code (225 atoms): 286 s on 60 vCPUs (AMD EPYC).", "r²SCAN+rVV10 single point of a slab in our DFT code, 2 runs (60 to 165 atoms): 71 to 146 s each on 16 vCPUs (Intel Xeon)."]}